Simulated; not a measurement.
{"formula": "Ba2Mg12Si7", "space_group": "P-6", "property": "orbital make-up of the electronic states", "method": {"name": "r²SCAN, with Löwdin's projections of the states", "program": "our DFT code", "known_error": "In our tests on 61 crystals, our DFT code and VASP agreed within 0.05 eV on a centre and 1 point on a share nine times in ten, but another choice of orbitals often changes a share by 10 to 60% of itself, and typically moves a centre by 0.1 eV, or by 0.3 for an early metal's d and 0.7 for a metal's p."}, "notes": ["Our DFT code projects the states on free atoms' orbitals, made orthogonal by Löwdin's method, and our own script averages over energy, so counts and shares are approximate.", "A shell's centre is the mean energy of the middle 80% of its filled states, over all its element's atoms, and its marks are the means around their 10% and 90% points. Its count includes its share of the bonds, so a formally empty shell has one too.", "Energies are from the valence-band top, and states are counted down to −17 eV. A shell may have gaps between its marks, so its centre is a mean and needn't be a level. Weight in a distant band can pull a mark far out, and the centre too.", "The shares of the highest filled and the lowest empty state are means over any states that are degenerate with them. Those within 0.3 eV can differ, since a flatter band nearby can outweigh that state.", "The empty d shell of Ba is projected on for the shares, and not for the counts.", "The d shell of Ba is wide enough to take in part of the neighbours' states, so its weight in the filled states can be too high.", "These states are calculated without spin–orbit coupling, which would split Ba 5p."], "caution": "Some of these results are doubtful; see the notes after them.", "values": {"filled_shells": {"Ba 5p": {"electrons_per_atom": 6.0, "centre_eV": -14.0, "lower_mark_eV": -14.1, "upper_mark_eV": -13.5}, "Si 3p": {"electrons_per_atom": 4.5, "centre_eV": -2.37, "lower_mark_eV": -4.4, "upper_mark_eV": -0.9}}, "shares_within_0.3_eV_of_the_valence_band_top_percent": {"Si 3p": 90, "Ba 5d": 4, "the rest": 6}, "shares_within_0.3_eV_of_the_conduction_band_bottom_percent": {"Ba 5d": 14, "Si 3p": 12, "the rest": 74}, "shares_of_the_highest_filled_state_percent": {"Si 3p": 96, "the rest": 4}, "shares_of_the_lowest_empty_state_percent": {"Si 3p": 16, "Ba 5d": 5, "the rest": 79}}, "structure": {"cell": {"a": 11.01, "c": 4.378}, "sites": [["Ba", "1a", 0, 0, 0], ["Ba", "1d", "1/3", "2/3", 0.5], ["Mg", "3j", 0.0935, 0.3891, 0], ["Mg", "3j", 0.3913, 0.2141, 0], ["Mg", "3k", 0.0506, 0.7616, 0.5], ["Mg", "3k", 0.5436, 0.1187, 0.5], ["Si", "1e", "2/3", "1/3", 0], ["Si", "3j", 0.0771, 0.6318, 0], ["Si", "3k", 0.2615, 0.0414, 0.5]], "relaxed_in": "r²SCAN", "starting_structure": "a guess, made by putting other elements into another crystal's structure, and relaxing or resizing it with learned potentials"}, "ground_state": {"method": "r²SCAN", "program": "our DFT code", "energy_above_hull_meV_per_atom": 4, "magnetic_order": "none"}, "notes_on_the_results": {"notes": ["The highest energy at which Ba 5p holds most of the states is −13.69 eV, and the next band begins 4.00 eV above that.", "The rest of the states lies in shells that aren't named, such as most elements' outer s, or in no orbital, as between the atoms. At the conduction-band bottom it is so large that the named shells are a poor description. Most metals' empty p shells aren't projected on, so their neighbours' counts and shares take in part of that weight.", "The remaining notes are on the crystal's structure and ground state.", "Learned potentials relaxed some other structures of this formula and put them higher, and DFT didn't calculate them, so one may still be lower.", "In r²SCAN, a gap as narrow as this crystal's is often half the real one, or less."]}, "run_times": {"this_property": ["Our DFT code, r²SCAN single point with density of states, 2 runs (21 atoms, 63 k-points, 468-point k-mesh for the density of states): 41 to 43 s each on 16 vCPUs (AMD EPYC).", "Of these, the runs added for the analysis of the shells (methods run: r²SCAN) used 11 vCPU-minutes.", "Of these, the runs added for the analysis of the band edges (methods run: r²SCAN) used 11 vCPU-minutes.", "A calculation may also rest on runs that weren't added for it."]}}